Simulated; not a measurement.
{"series": "Adsorption of single atoms on a free monolayer of MoS₂", "what_changes": "the element", "about": "These values are gathered from the members' own records, and the series may have further members that aren't given here. A pair of members is compared in the methods that have both. The methods disagree on it if two put it in opposite orders, each by more than any stated margin, and it's otherwise too close to tell if one is within that margin. Signs are counted likewise. A percentage is null where the mean size is within the margin. Agreement between methods doesn't show that they're right.", "quantities": [{"quantity": "adsorption energy, in eV", "methods_and_checks": ["Plane-wave PAW DFT, with one adsorbate in a periodic slab's cell. A learned potential proposed the poses, r²SCAN+rVV10 relaxed the best, and the other functionals took its lowest structure, which they relaxed again on metals and left as it was elsewhere, so another form may be lower in them. Each value is for the lowest structure found in which the adsorbate stays whole, counted from the clean slab and the free adsorbate, and is negative for binding. A member that reacted in every start, or in effect in its lowest structure, is missing. Reactions weren't searched for and no barrier was calculated, so a member with no remark on a lower product may be only metastable too. Members can also differ in their cell, as each one's coverage shows, and unlike surfaces in their slab's thickness and in how fully they're ended."], "members": [{"member": "H", "note": "0.7 per nm²; H bonded to the surface's S at 1.39 Å; its class is unchecked against measurements", "r²SCAN+rVV10": -0.76, "rev-vdW-DF2": -0.79, "RPBE-D3": -0.69, "HSE06-D3": -0.76, "ωB97M-V": -0.81}, {"member": "N", "note": "0.7 per nm²; N bonded to the surface's S at 1.53 Å; its class is unchecked against measurements", "r²SCAN+rVV10": -1.12, "rev-vdW-DF2": -1.46, "RPBE-D3": -1.42, "HSE06-D3": -1.05, "ωB97M-V": -0.69}, {"member": "O", "note": "0.7 per nm²; O bonded to the surface's S at 1.47 Å; its class is unchecked against measurements", "r²SCAN+rVV10": -3.4, "rev-vdW-DF2": -3.64, "RPBE-D3": -3.4, "HSE06-D3": -3.21, "ωB97M-V": -3.06}, {"member": "F", "note": "0.7 per nm²; F bonded to the surface's S at 1.82 Å; its class is unchecked against measurements", "r²SCAN+rVV10": -1.39, "rev-vdW-DF2": -1.72, "RPBE-D3": -1.44, "HSE06-D3": -1.13, "ωB97M-V": -1.0}, {"member": "S", "note": "0.7 per nm²; S bonded to the surface's S at 1.93 Å; its class is unchecked against measurements", "r²SCAN+rVV10": -2.02, "rev-vdW-DF2": -2.11, "RPBE-D3": -2.02, "HSE06-D3": -2.08, "ωB97M-V": -1.7}, {"member": "Cl", "note": "0.7 per nm²; Cl bonded to the surface's S at 2.41 Å; its class is unchecked against measurements", "r²SCAN+rVV10": -0.85, "rev-vdW-DF2": -0.98, "RPBE-D3": -0.86, "HSE06-D3": -0.8, "ωB97M-V": -0.46}, {"member": "Br", "note": "0.7 per nm²; Br bonded to the surface's S at 2.59 Å; its class is unchecked against measurements", "r²SCAN+rVV10": -0.72, "rev-vdW-DF2": -0.81, "RPBE-D3": -0.72, "HSE06-D3": -0.73, "ωB97M-V": -0.35}], "agreement": {"margin": 0.05, "all methods": {"on_each_member's_sign": {"agree": 7, "disagree": 0}, "on_each_pair's_order": {"agree": 17, "disagree": 2, "too_close_to_tell": 2}}, "rev-vdW-DF2 against r²SCAN+rVV10": {"on_each_member's_sign": {"agree": 7, "disagree": 0}, "on_each_pair's_order": {"agree": 20, "disagree": 0, "too_close_to_tell": 1}, "mean_difference": -0.179, "mean_absolute_difference_as_percent_of_the_mean_size": 12.2, "mean_absolute_difference_in_changes_between_members_as_percent_of_their_mean_size": 14.1}, "RPBE-D3 against r²SCAN+rVV10": {"on_each_member's_sign": {"agree": 7, "disagree": 0}, "on_each_pair's_order": {"agree": 19, "disagree": 0, "too_close_to_tell": 2}, "mean_difference": -0.0414, "mean_absolute_difference_as_percent_of_the_mean_size": 4.2, "mean_absolute_difference_in_changes_between_members_as_percent_of_their_mean_size": 11.0}, "HSE06-D3 against r²SCAN+rVV10": {"on_each_member's_sign": {"agree": 7, "disagree": 0}, "on_each_pair's_order": {"agree": 19, "disagree": 0, "too_close_to_tell": 2}, "mean_difference": 0.0714, "mean_absolute_difference_as_percent_of_the_mean_size": 6.2, "mean_absolute_difference_in_changes_between_members_as_percent_of_their_mean_size": 12.9}, "ωB97M-V against r²SCAN+rVV10": {"on_each_member's_sign": {"agree": 7, "disagree": 0}, "on_each_pair's_order": {"agree": 18, "disagree": 2, "too_close_to_tell": 1}, "mean_difference": 0.313, "mean_absolute_difference_as_percent_of_the_mean_size": 22.3, "mean_absolute_difference_in_changes_between_members_as_percent_of_their_mean_size": 14.7}}}]}